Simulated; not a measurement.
{"series": "Ordered monolayers: R = 12,12,12-trifluorododecyl; R–SH → RS* + H*", "what_changes": "the face", "about": "These values are gathered from the members' own records, and the series may have further members that aren't given here. A pair of members is compared in the methods that have both. The methods disagree on it if two put it in opposite orders, each by more than any stated margin, and it's otherwise too close to tell if one is within that margin. Signs are counted likewise. A percentage is null where the mean size is within the margin. Agreement between methods doesn't show that they're right.", "quantities": [{"quantity": "the energy of the equation, per molecule, in eV", "members": [{"member": "bare AlN(10-10)", "note": "At 4.32 molecules per nm².", "rev-vdW-DF2": -3.91, "r²SCAN+rVV10": -4.12, "optB88-vdW": -4.4, "BEEF-vdW": -3.48}, {"member": "bare Cu₂O(111)", "note": "At 3.23 molecules per nm². One of the face's Cu has moved by 1.7 Å under the layer, and the values include that change of the face.", "rev-vdW-DF2": -2.62, "r²SCAN+rVV10": -2.8, "optB88-vdW": -3.05, "BEEF-vdW": -2.39}, {"member": "bare GaN(10-10)", "note": "At 4.06 molecules per nm².", "rev-vdW-DF2": -3.66, "r²SCAN+rVV10": -3.92, "optB88-vdW": -4.18, "BEEF-vdW": -3.19}, {"member": "bare anatase TiO₂(101)", "note": "At 3.88 molecules per nm². Protons moved as it relaxed. In each cell the molecules have given 1 to the face, where by the equation they give 3. The values are of the relaxed structure.", "rev-vdW-DF2": -1.69, "r²SCAN+rVV10": -1.8, "optB88-vdW": -2.2, "BEEF-vdW": -1.28}, {"member": "bare monoclinic HfO₂(-111)", "note": "At 4.58 molecules per nm². Protons moved as it relaxed. In each cell the molecules have given 1 to the face, where by the equation they give 2. The values are of the relaxed structure.", "rev-vdW-DF2": -1.87, "r²SCAN+rVV10": -2.11, "optB88-vdW": -2.37, "BEEF-vdW": -1.08}, {"member": "bare monoclinic HfO₂(001)", "note": "At 3.79 molecules per nm².", "rev-vdW-DF2": -2.4, "r²SCAN+rVV10": -2.69, "optB88-vdW": -2.89, "BEEF-vdW": -1.67}, {"member": "bare monoclinic WO₃(001)", "note": "At 3.69 molecules per nm². Protons moved as it relaxed. In each cell the molecules have given none to the face, where by the equation they give 2. The values are of the relaxed structure.", "rev-vdW-DF2": -1.87, "optB88-vdW": -2.37, "BEEF-vdW": -1.41}, {"member": "bare monoclinic ZrO₂(-111)", "note": "At 4.51 molecules per nm². Protons moved as it relaxed. In each cell the molecules have given 1 to the face, where by the equation they give 2. The values are of the relaxed structure.", "rev-vdW-DF2": -1.79, "optB88-vdW": -2.29, "BEEF-vdW": -1.05}, {"member": "bare rutile SnO₂(110)", "note": "At 4.66 molecules per nm². The layer closes the slab's gap, so electrons pass between the molecules and the slab. These functionals' gaps are too small, so the change of work function may be far off: for a thiol on SnO₂ that transfer made about 1 eV (40%) of it.", "rev-vdW-DF2": -2.09, "r²SCAN+rVV10": -2.29, "optB88-vdW": -2.57, "BEEF-vdW": -1.44}, {"member": "bare rutile TiO₂(110)", "note": "At 3.49 molecules per nm². Protons moved as it relaxed. In each cell the molecules have given 1 to the face, where by the equation they give 2. The values are of the relaxed structure.", "rev-vdW-DF2": -1.85, "optB88-vdW": -2.35, "BEEF-vdW": -1.31}, {"member": "bare wurtzite ZnO(10-10)", "note": "At 3.98 molecules per nm².", "rev-vdW-DF2": -2.78, "r²SCAN+rVV10": -2.99, "optB88-vdW": -3.28, "BEEF-vdW": -2.39}, {"member": "bare α-Al₂O₃(0001)", "note": "At 3.83 molecules per nm². Protons moved as it relaxed. In each cell the molecules have given 2 to the face, where by the equation they give 3. The values are of the relaxed structure. One of the face's Al has moved by 0.8 Å under the layer, and the values include that change of the face. ", "rev-vdW-DF2": -2.42, "r²SCAN+rVV10": -2.54, "optB88-vdW": -2.9, "BEEF-vdW": -2.13}]}, {"quantity": "the change of work function, in eV"}]}